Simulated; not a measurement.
{"formula": "Ir6CuGa5", "space_group": "Cmmm", "property": "Bader charges", "method": {"name": "r²SCAN, with Bader's analysis of the density", "program": "our DFT code", "known_error": "In our tests on over 100 crystals, our DFT code's and VASP's mean charges of an element differed by 0.01 e in the median, and by about 0.3 e at most, in perchlorates, where our DFT code's match a calculation with all the electrons."}, "notes": ["A Bader charge is not an oxidation state: in a salt it's usually smaller, and in an alloy it also counts how the atoms share the space.", "Our own script averages the atoms' charges, and gives any maximum of the density on a bond between two like atoms of a non-metal or metalloid to those atoms.", "Electrons between the atoms, as in an electride, count as an atom's unless the density has a maximum there.", "The values leave out spin–orbit coupling."], "values": {"mean_charges_e": {"Ir": -0.81, "Cu": 0.35, "Ga": 0.91}, "mean_basin_volumes_Å3": {"Ir": 17.7, "Cu": 9.8, "Ga": 9.6}}, "structure": {"cell": {"a": 4.251, "b": 12.77, "c": 6.025}, "sites": [["Ir", "4k", 0, 0, 0.2557], ["Ir", "8n", 0, 0.3313, 0.249], ["Cu", "2b", 0.5, 0, 0], ["Ga", "2c", 0.5, 0, 0.5], ["Ga", "4i", 0, 0.161, 0], ["Ga", "4j", 0, 0.1676, 0.5]], "relaxed_in": "r²SCAN", "starting_structure": "a guess, made by putting other elements into another crystal's structure, and relaxing or resizing it with learned potentials"}, "ground_state": {"method": "r²SCAN", "program": "our DFT code", "energy_above_hull_meV_per_atom": 0, "magnetic_order": "none"}, "run_times": {"this_property": ["Our DFT code, r²SCAN single point with Bader charges (12 atoms, 540 k-points): 56 s on 4 vCPUs (AMD EPYC)."]}}